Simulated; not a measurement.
{"series": "Selective deposition: Ru(EtCp)₂ [bis(ethylcyclopentadienyl)ruthenium] on a layer of each inhibitor on amorphous SiO₂ with 4.1 OH per nm²", "what_changes": "the inhibitor", "about": "These values are gathered from the members' own records, and the series may have further members that aren't given here. A pair of members is compared in the methods that have both. The methods disagree on it if two put it in opposite orders, each by more than any stated margin, and it's otherwise too close to tell if one is within that margin. Signs are counted likewise. A percentage is null where the mean size is within the margin. Agreement between methods doesn't show that they're right.", "quantities": [{"quantity": "the whole precursor's adsorption energy on the full layer, in eV", "methods_and_checks": ["Plane-wave PAW DFT on slabs in the DFT code. Learned potentials proposed the structures, r²SCAN+rVV10 converged them, and any other method is a single point on those. Energies have no zero-point terms. Each member has the fastest of its searched reactions, by transition-state theory at 250 °C and 10 Pa, so the sort can change along the series. A product can fall back until its by-product leaves, or until a further step uses it up, which is assumed to take a second. An H atom that splits off an arriving molecule on a metal is assumed not to return. The layer is one packing in a small periodic cell, on an ideal slab, and a missing molecule repeats in every cell. A real layer has a range of gaps, and boundaries and dirt, and can spread aside to make room. A co-reactant can also change it, as by hydrolysing a silane's remaining ligands. So these numbers don't say whether a real film grows. No barrier in a layer has been checked against a measurement. Forty cases on layers were searched again, from another seed and with twice the effort. In r²SCAN+rVV10, 76 bound states moved by 0.06 eV on average (5% of the binding), and three were lower by 0.2 to 0.9 eV. 126 reactions' tops moved by 0.15 eV (13% of their mean distance from the gas's level): 12 were lower by 0.2 to 1.3 eV, and 14 higher by 0.2 to 1.0. So the fastest rate at 250 °C moved over a hundredfold on 17 of 75 faces. Both searches share their potentials and their rules for sites, and can miss the same path. These are calculated steps on ideal slabs, and no forecast of whether or where a film grows, even where the methods agree. A rule that we built on such steps called 22 of 50 published cases of selective deposition rightly (44%), where always saying “no selectivity” gets 25."], "members": [{"member": "APTES [(3-aminopropyl)triethoxysilane]", "r²SCAN+rVV10": -0.87, "rev-vdW-DF2": -0.78, "optB88-vdW": -1.12, "ωB97M-V": -0.99}, {"member": "AcOH [acetic acid]", "r²SCAN+rVV10": -0.81, "rev-vdW-DF2": -0.74, "optB88-vdW": -1.14, "HSE06-D3(BJ)": -0.85, "ωB97M-V": -0.93}, {"member": "CF₃COOH [trifluoroacetic acid]", "r²SCAN+rVV10": -0.72, "rev-vdW-DF2": -0.62, "optB88-vdW": -0.98, "HSE06-D3(BJ)": -0.68, "ωB97M-V": -0.76}, {"member": "Hacac [acetylacetone (enol)]", "r²SCAN+rVV10": -1.05, "rev-vdW-DF2": -0.98, "optB88-vdW": -1.35, "HSE06-D3(BJ)": -1.15, "ωB97M-V": -1.12}, {"member": "Hthd [2,2,6,6-tetramethyl-3,5-heptanedione (enol)]", "r²SCAN+rVV10": -0.85, "rev-vdW-DF2": -0.75, "optB88-vdW": -1.19, "HSE06-D3(BJ)": -0.9}, {"member": "IMe [1,3-dimethylimidazol-2-ylidene]", "r²SCAN+rVV10": -1.01, "optB88-vdW": -1.2, "HSE06-D3(BJ)": -1.03, "ωB97M-V": -1.04}, {"member": "IiPr [1,3-diisopropylimidazol-2-ylidene]", "r²SCAN+rVV10": -0.92, "rev-vdW-DF2": -0.83, "optB88-vdW": -1.16, "HSE06-D3(BJ)": -0.96, "ωB97M-V": -0.98}, {"member": "MeSO₃H [methanesulfonic acid]", "r²SCAN+rVV10": -0.78, "rev-vdW-DF2": -0.69, "optB88-vdW": -1.0, "HSE06-D3(BJ)": -0.84, "ωB97M-V": -0.87}, {"member": "PhPO₃H₂ [phenylphosphonic acid]", "r²SCAN+rVV10": -0.68, "rev-vdW-DF2": -0.61, "optB88-vdW": -0.88, "HSE06-D3(BJ)": -0.76}, {"member": "Si(nBu)(OH)₃ [butyltrihydroxysilane]", "r²SCAN+rVV10": -0.88, "rev-vdW-DF2": -0.77, "optB88-vdW": -1.21, "HSE06-D3(BJ)": -0.88, "ωB97M-V": -1.04}, {"member": "Si(nPr)(OMe)₃ [trimethoxy(propyl)silane]", "r²SCAN+rVV10": -0.66, "rev-vdW-DF2": -0.59, "optB88-vdW": -0.86, "HSE06-D3(BJ)": -0.66, "ωB97M-V": -0.73}, {"member": "SiMe(NMe₂)₃ [tris(dimethylamino)(methyl)silane]", "r²SCAN+rVV10": -0.9, "rev-vdW-DF2": -0.81, "optB88-vdW": -1.17, "HSE06-D3(BJ)": -0.96, "ωB97M-V": -1.02}, {"member": "SiMe₂(C₂H₄CF₃)(NMe₂) [(dimethylamino)dimethyl(3,3,3-trifluoropropyl)silane]", "r²SCAN+rVV10": -0.81, "rev-vdW-DF2": -0.68, "optB88-vdW": -1.09, "HSE06-D3(BJ)": -0.73, "ωB97M-V": -0.94}, {"member": "SiMe₂(NMe₂)₂ [bis(dimethylamino)dimethylsilane]", "r²SCAN+rVV10": -0.79, "rev-vdW-DF2": -0.75, "optB88-vdW": -1.1, "HSE06-D3(BJ)": -0.86, "ωB97M-V": -0.91}, {"member": "SiMe₂(nBu)(NMe₂) [butyl(dimethylamino)dimethylsilane]", "r²SCAN+rVV10": -0.73, "rev-vdW-DF2": -0.68, "optB88-vdW": -0.98, "HSE06-D3(BJ)": -0.78, "ωB97M-V": -0.86}, {"member": "SiMe₂(tBu)(NMe₂) [(tert-butyl)(dimethylamino)dimethylsilane]", "r²SCAN+rVV10": -0.81, "rev-vdW-DF2": -0.77, "optB88-vdW": -1.13, "ωB97M-V": -0.95}, {"member": "SiMe₂Cl₂ [dichlorodimethylsilane]", "r²SCAN+rVV10": -0.62, "rev-vdW-DF2": -0.56, "optB88-vdW": -0.84, "HSE06-D3(BJ)": -0.68, "ωB97M-V": -0.73}, {"member": "SiMe₃(NEt₂) [(diethylamino)trimethylsilane]", "r²SCAN+rVV10": -0.61, "rev-vdW-DF2": -0.53, "optB88-vdW": -0.86, "HSE06-D3(BJ)": -0.65, "ωB97M-V": -0.75}, {"member": "SiMe₃(NHSiMe₃) [hexamethyldisilazane]", "r²SCAN+rVV10": -0.61, "rev-vdW-DF2": -0.48, "optB88-vdW": -0.81, "HSE06-D3(BJ)": -0.61, "ωB97M-V": -0.75}, {"member": "SiMe₃(NMe₂) [(dimethylamino)trimethylsilane]", "r²SCAN+rVV10": -0.65, "rev-vdW-DF2": -0.56, "optB88-vdW": -0.87, "HSE06-D3(BJ)": -0.69, "ωB97M-V": -0.78}, {"member": "SiPh(OMe)₃ [trimethoxy(phenyl)silane]", "r²SCAN+rVV10": -0.74, "rev-vdW-DF2": -0.62, "optB88-vdW": -0.97, "HSE06-D3(BJ)": -0.77, "ωB97M-V": -0.88}, {"member": "nPrCOOH [butanoic acid]", "r²SCAN+rVV10": -0.85, "rev-vdW-DF2": -0.8, "optB88-vdW": -1.17, "HSE06-D3(BJ)": -0.9, "ωB97M-V": -0.99}, {"member": "phenol", "r²SCAN+rVV10": -0.91, "rev-vdW-DF2": -0.8, "optB88-vdW": -1.16, "HSE06-D3(BJ)": -0.94, "ωB97M-V": -1.08}, {"member": "tBuCOOH [pivalic acid]", "r²SCAN+rVV10": -0.66, "rev-vdW-DF2": -0.57, "optB88-vdW": -0.95, "HSE06-D3(BJ)": -0.65, "ωB97M-V": -0.81}]}, {"quantity": "the energy of the fastest reaction's top on the full layer, from the reactants, in eV", "methods_and_checks": ["Plane-wave PAW DFT on slabs in the DFT code. Learned potentials proposed the structures, r²SCAN+rVV10 converged them, and any other method is a single point on those. Energies have no zero-point terms. Each member has the fastest of its searched reactions, by transition-state theory at 250 °C and 10 Pa, so the sort can change along the series. A product can fall back until its by-product leaves, or until a further step uses it up, which is assumed to take a second. An H atom that splits off an arriving molecule on a metal is assumed not to return. The layer is one packing in a small periodic cell, on an ideal slab, and a missing molecule repeats in every cell. A real layer has a range of gaps, and boundaries and dirt, and can spread aside to make room. A co-reactant can also change it, as by hydrolysing a silane's remaining ligands. So these numbers don't say whether a real film grows. No barrier in a layer has been checked against a measurement. Forty cases on layers were searched again, from another seed and with twice the effort. In r²SCAN+rVV10, 76 bound states moved by 0.06 eV on average (5% of the binding), and three were lower by 0.2 to 0.9 eV. 126 reactions' tops moved by 0.15 eV (13% of their mean distance from the gas's level): 12 were lower by 0.2 to 1.3 eV, and 14 higher by 0.2 to 1.0. So the fastest rate at 250 °C moved over a hundredfold on 17 of 75 faces. Both searches share their potentials and their rules for sites, and can miss the same path. These are calculated steps on ideal slabs, and no forecast of whether or where a film grows, even where the methods agree. A rule that we built on such steps called 22 of 50 published cases of selective deposition rightly (44%), where always saying “no selectivity” gets 25."], "members": [{"member": "APTES [(3-aminopropyl)triethoxysilane]", "note": "[C₇H₁₇NO₂Si]H* + Ru(EtCp)₂ → [C₇H₁₇NO₂Si]Ru(EtCp)* + EtCpH, where the inhibitor's group is in square brackets.", "r²SCAN+rVV10": 1.71, "rev-vdW-DF2": 1.63, "optB88-vdW": 1.28, "HSE06-D3(BJ)": 1.91, "ωB97M-V": 2.16}, {"member": "AcOH [acetic acid]", "note": "O–H* + Ru(EtCp)₂ → O–Ru(EtCp)* + EtCpH. ", "r²SCAN+rVV10": 2.03, "rev-vdW-DF2": 2.05, "optB88-vdW": 1.68, "HSE06-D3(BJ)": 2.35, "ωB97M-V": 2.42}, {"member": "CF₃COOH [trifluoroacetic acid]", "note": "[C₂F₃O₂]* + Ru(EtCp)₂ → EtCp* + [C₂F₃O₂]Ru(EtCp), where the inhibitor's group is in square brackets. Its top is a constrained structure, and no saddle. ", "r²SCAN+rVV10": 2.56, "rev-vdW-DF2": 2.66, "optB88-vdW": 2.17, "HSE06-D3(BJ)": 3.05, "ωB97M-V": 2.76}, {"member": "Hacac [acetylacetone (enol)]", "note": "O–H* + Ru(EtCp)₂ → O–Ru(EtCp)* + EtCpH.", "r²SCAN+rVV10": 0.93, "rev-vdW-DF2": 0.95, "optB88-vdW": 0.48, "HSE06-D3(BJ)": 1.01, "ωB97M-V": 1.15}, {"member": "Hthd [2,2,6,6-tetramethyl-3,5-heptanedione (enol)]", "note": "O–H* + Ru(EtCp)₂ → O–Ru(EtCp)* + EtCpH.", "r²SCAN+rVV10": 2.33, "rev-vdW-DF2": 2.36, "optB88-vdW": 1.87, "HSE06-D3(BJ)": 2.55}, {"member": "IMe [1,3-dimethylimidazol-2-ylidene]", "note": "O–H* + Ru(EtCp)₂ → O–Ru(EtCp)* + EtCpH.", "r²SCAN+rVV10": 1.05, "rev-vdW-DF2": 1.08, "optB88-vdW": 0.65, "HSE06-D3(BJ)": 1.16, "ωB97M-V": 1.34}, {"member": "IiPr [1,3-diisopropylimidazol-2-ylidene]", "note": "O–H* + Ru(EtCp)₂ → O–Ru(EtCp)* + EtCpH.", "r²SCAN+rVV10": 0.97, "rev-vdW-DF2": 1.01, "optB88-vdW": 0.59, "HSE06-D3(BJ)": 1.12, "ωB97M-V": 1.23}, {"member": "MeSO₃H [methanesulfonic acid]", "note": "O–H* + Ru(EtCp)₂ → O–Ru(EtCp)* + EtCpH. Somewhere on its path other bonds changed too, or an inhibitor was pushed up.", "r²SCAN+rVV10": 2.86, "rev-vdW-DF2": 2.8, "optB88-vdW": 2.29, "HSE06-D3(BJ)": 3.17, "ωB97M-V": 3.3}, {"member": "PhPO₃H₂ [phenylphosphonic acid]", "note": "[C₆H₅O₃P]H* + Ru(EtCp)₂ → [C₆H₅O₃P]Ru(EtCp)* + EtCpH, where the inhibitor's group is in square brackets. Its top is a constrained structure, and no saddle. Somewhere on its path other bonds changed too, or an inhibitor was pushed up.", "r²SCAN+rVV10": 1.72, "rev-vdW-DF2": 1.8, "optB88-vdW": 1.3, "HSE06-D3(BJ)": 1.88}, {"member": "Si(nBu)(OH)₃ [butyltrihydroxysilane]", "note": "[C₄H₁₀O₂Si]H* + Ru(EtCp)₂ → [C₄H₁₀O₂Si]Ru(EtCp)* + EtCpH, where the inhibitor's group is in square brackets.", "r²SCAN+rVV10": 1.11, "rev-vdW-DF2": 1.14, "optB88-vdW": 0.66, "HSE06-D3(BJ)": 1.29, "ωB97M-V": 1.26}, {"member": "Si(nPr)(OMe)₃ [trimethoxy(propyl)silane]", "note": "O–[C₅H₁₃O₂Si]* + Ru(EtCp)₂ → O–Ru(EtCp)* + [C₅H₁₃O₂Si]EtCp, where the inhibitor's group is in square brackets. Its top is a constrained structure, and no saddle.", "r²SCAN+rVV10": 5.04, "rev-vdW-DF2": 5.08, "optB88-vdW": 4.67, "HSE06-D3(BJ)": 5.39, "ωB97M-V": 4.97}, {"member": "SiMe(NMe₂)₃ [tris(dimethylamino)(methyl)silane]", "note": "O–H* + Ru(EtCp)₂ → O–Ru(EtCp)* + EtCpH.", "r²SCAN+rVV10": 1.55, "rev-vdW-DF2": 1.7, "optB88-vdW": 1.25, "HSE06-D3(BJ)": 1.8, "ωB97M-V": 1.69}, {"member": "SiMe₂(C₂H₄CF₃)(NMe₂) [(dimethylamino)dimethyl(3,3,3-trifluoropropyl)silane]", "note": "O–H* + Ru(EtCp)₂ → O–Ru(EtCp)* + EtCpH.", "r²SCAN+rVV10": 1.97, "rev-vdW-DF2": 2.19, "optB88-vdW": 1.62, "HSE06-D3(BJ)": 2.44, "ωB97M-V": 2.11}, {"member": "SiMe₂(NMe₂)₂ [bis(dimethylamino)dimethylsilane]", "note": "O–H* + Ru(EtCp)₂ → O–Ru(EtCp)* + EtCpH.", "r²SCAN+rVV10": 2.27, "rev-vdW-DF2": 2.41, "optB88-vdW": 1.93, "ωB97M-V": 2.3}, {"member": "SiMe₂(nBu)(NMe₂) [butyl(dimethylamino)dimethylsilane]", "note": "O–H* + Ru(EtCp)₂ → O–Ru(EtCp)* + EtCpH.", "r²SCAN+rVV10": 1.85, "rev-vdW-DF2": 1.97, "optB88-vdW": 1.49, "HSE06-D3(BJ)": 2.15, "ωB97M-V": 1.95}, {"member": "SiMe₂(tBu)(NMe₂) [(tert-butyl)(dimethylamino)dimethylsilane]", "note": "O–H* + Ru(EtCp)₂ → O–Ru(EtCp)* + EtCpH.", "r²SCAN+rVV10": 1.53, "rev-vdW-DF2": 1.64, "optB88-vdW": 1.1, "HSE06-D3(BJ)": 1.8, "ωB97M-V": 1.54}, {"member": "SiMe₂Cl₂ [dichlorodimethylsilane]", "note": "O–H* + Ru(EtCp)₂ → O–Ru(EtCp)* + EtCpH.", "r²SCAN+rVV10": 1.64, "rev-vdW-DF2": 1.69, "optB88-vdW": 1.25, "HSE06-D3(BJ)": 1.86, "ωB97M-V": 1.69}, {"member": "SiMe₃(NEt₂) [(diethylamino)trimethylsilane]", "note": "O–[C₃H₉Si]* + Ru(EtCp)₂ → O–Ru(EtCp)* + [C₃H₉Si]EtCp, where the inhibitor's group is in square brackets. Its top is a constrained structure, and no saddle.", "r²SCAN+rVV10": 2.21, "rev-vdW-DF2": 2.26, "optB88-vdW": 2.03, "HSE06-D3(BJ)": 2.27, "ωB97M-V": 2.11}, {"member": "SiMe₃(NHSiMe₃) [hexamethyldisilazane]", "note": "O–[C₃H₉Si]* + Ru(EtCp)₂ → O–Ru(EtCp)* + [C₃H₉Si]EtCp, where the inhibitor's group is in square brackets. Its top is a constrained structure, and no saddle.", "r²SCAN+rVV10": 3.55, "rev-vdW-DF2": 3.64, "optB88-vdW": 3.29, "HSE06-D3(BJ)": 3.78, "ωB97M-V": 3.57}, {"member": "SiMe₃(NMe₂) [(dimethylamino)trimethylsilane]", "note": "O–H* + Ru(EtCp)₂ → O–Ru(EtCp)* + EtCpH.", "r²SCAN+rVV10": 3.48, "rev-vdW-DF2": 3.68, "optB88-vdW": 3.2, "HSE06-D3(BJ)": 3.78, "ωB97M-V": 3.5}, {"member": "SiPh(OMe)₃ [trimethoxy(phenyl)silane]", "note": "O–H* + Ru(EtCp)₂ → O–Ru(EtCp)* + EtCpH.", "r²SCAN+rVV10": 2.07, "rev-vdW-DF2": 2.3, "optB88-vdW": 1.75, "HSE06-D3(BJ)": 2.46, "ωB97M-V": 2.16}, {"member": "nPrCOOH [butanoic acid]", "note": "O–H* + Ru(EtCp)₂ → O–Ru(EtCp)* + EtCpH.", "r²SCAN+rVV10": 3.23, "rev-vdW-DF2": 3.38, "optB88-vdW": 2.77, "HSE06-D3(BJ)": 3.6, "ωB97M-V": 3.2}, {"member": "phenol", "note": "[C₆H₅O]* + Ru(EtCp)₂ → EtCp* + [C₆H₅O]Ru(EtCp), where the inhibitor's group is in square brackets. Its top is a constrained structure, and no saddle.", "r²SCAN+rVV10": 4.75, "rev-vdW-DF2": 4.93, "optB88-vdW": 4.49, "HSE06-D3(BJ)": 5.1, "ωB97M-V": 4.63}, {"member": "tBuCOOH [pivalic acid]", "note": "O–H* + Ru(EtCp)₂ → O–Ru(EtCp)* + EtCpH.", "r²SCAN+rVV10": 2.68, "rev-vdW-DF2": 2.77, "optB88-vdW": 2.19, "HSE06-D3(BJ)": 2.9, "ωB97M-V": 2.73}]}, {"quantity": "the whole precursor's adsorption energy on the layer with one molecule missing, in eV", "methods_and_checks": ["Plane-wave PAW DFT on slabs in the DFT code. Learned potentials proposed the structures, r²SCAN+rVV10 converged them, and any other method is a single point on those. Energies have no zero-point terms. Each member has the fastest of its searched reactions, by transition-state theory at 250 °C and 10 Pa, so the sort can change along the series. A product can fall back until its by-product leaves, or until a further step uses it up, which is assumed to take a second. An H atom that splits off an arriving molecule on a metal is assumed not to return. The layer is one packing in a small periodic cell, on an ideal slab, and a missing molecule repeats in every cell. A real layer has a range of gaps, and boundaries and dirt, and can spread aside to make room. A co-reactant can also change it, as by hydrolysing a silane's remaining ligands. So these numbers don't say whether a real film grows. No barrier in a layer has been checked against a measurement. Forty cases on layers were searched again, from another seed and with twice the effort. In r²SCAN+rVV10, 76 bound states moved by 0.06 eV on average (5% of the binding), and three were lower by 0.2 to 0.9 eV. 126 reactions' tops moved by 0.15 eV (13% of their mean distance from the gas's level): 12 were lower by 0.2 to 1.3 eV, and 14 higher by 0.2 to 1.0. So the fastest rate at 250 °C moved over a hundredfold on 17 of 75 faces. Both searches share their potentials and their rules for sites, and can miss the same path. These are calculated steps on ideal slabs, and no forecast of whether or where a film grows, even where the methods agree. A rule that we built on such steps called 22 of 50 published cases of selective deposition rightly (44%), where always saying “no selectivity” gets 25."], "members": [{"member": "APTES [(3-aminopropyl)triethoxysilane]", "r²SCAN+rVV10": -1.21, "rev-vdW-DF2": -1.08, "optB88-vdW": -1.49, "HSE06-D3(BJ)": -1.23, "ωB97M-V": -1.3}, {"member": "AcOH [acetic acid]", "r²SCAN+rVV10": -0.76, "rev-vdW-DF2": -0.69, "optB88-vdW": -1.03, "HSE06-D3(BJ)": -0.85, "ωB97M-V": -0.85}, {"member": "CF₃COOH [trifluoroacetic acid]", "r²SCAN+rVV10": -0.85, "rev-vdW-DF2": -0.72, "optB88-vdW": -1.14, "HSE06-D3(BJ)": -0.79, "ωB97M-V": -0.94}, {"member": "Hthd [2,2,6,6-tetramethyl-3,5-heptanedione (enol)]", "r²SCAN+rVV10": -0.99, "rev-vdW-DF2": -0.93, "optB88-vdW": -1.37, "HSE06-D3(BJ)": -1.08, "ωB97M-V": -1.11}, {"member": "MeSO₃H [methanesulfonic acid]", "r²SCAN+rVV10": -0.87, "rev-vdW-DF2": -0.79, "optB88-vdW": -1.15, "HSE06-D3(BJ)": -0.95, "ωB97M-V": -0.97}, {"member": "PhPO₃H₂ [phenylphosphonic acid]", "r²SCAN+rVV10": -0.84, "rev-vdW-DF2": -0.76, "optB88-vdW": -1.15, "HSE06-D3(BJ)": -0.93, "ωB97M-V": -0.99}, {"member": "Si(nBu)(OH)₃ [butyltrihydroxysilane]", "r²SCAN+rVV10": -1.04, "rev-vdW-DF2": -0.98, "optB88-vdW": -1.38, "HSE06-D3(BJ)": -1.11, "ωB97M-V": -1.13}, {"member": "Si(nPr)(OMe)₃ [trimethoxy(propyl)silane]", "r²SCAN+rVV10": -0.84, "rev-vdW-DF2": -0.75, "optB88-vdW": -1.11, "HSE06-D3(BJ)": -0.84, "ωB97M-V": -0.93}, {"member": "SiMe(NMe₂)₃ [tris(dimethylamino)(methyl)silane]", "r²SCAN+rVV10": -1.16, "rev-vdW-DF2": -1.07, "optB88-vdW": -1.45, "HSE06-D3(BJ)": -1.25, "ωB97M-V": -1.25}, {"member": "SiMe₂(C₂H₄CF₃)(NMe₂) [(dimethylamino)dimethyl(3,3,3-trifluoropropyl)silane]", "r²SCAN+rVV10": -1.16, "rev-vdW-DF2": -1.04, "optB88-vdW": -1.47, "HSE06-D3(BJ)": -1.2, "ωB97M-V": -1.28}, {"member": "SiMe₂(NMe₂)₂ [bis(dimethylamino)dimethylsilane]", "r²SCAN+rVV10": -0.98, "rev-vdW-DF2": -0.87, "optB88-vdW": -1.3, "HSE06-D3(BJ)": -1.04, "ωB97M-V": -1.12}, {"member": "SiMe₂(nBu)(NMe₂) [butyl(dimethylamino)dimethylsilane]", "r²SCAN+rVV10": -1.12, "rev-vdW-DF2": -1.0, "optB88-vdW": -1.4, "HSE06-D3(BJ)": -1.17, "ωB97M-V": -1.24}, {"member": "SiMe₂(tBu)(NMe₂) [(tert-butyl)(dimethylamino)dimethylsilane]", "r²SCAN+rVV10": -0.9, "rev-vdW-DF2": -0.8, "optB88-vdW": -1.25, "HSE06-D3(BJ)": -0.98, "ωB97M-V": -1.06}, {"member": "SiMe₂Cl₂ [dichlorodimethylsilane]", "r²SCAN+rVV10": -0.84, "rev-vdW-DF2": -0.75, "optB88-vdW": -1.15, "HSE06-D3(BJ)": -0.94, "ωB97M-V": -0.99}, {"member": "SiMe₃(NEt₂) [(diethylamino)trimethylsilane]", "r²SCAN+rVV10": -0.82, "rev-vdW-DF2": -0.75, "optB88-vdW": -1.1, "HSE06-D3(BJ)": -0.92, "ωB97M-V": -0.94}, {"member": "SiMe₃(NHSiMe₃) [hexamethyldisilazane]", "r²SCAN+rVV10": -0.74, "rev-vdW-DF2": -0.66, "optB88-vdW": -1.0, "HSE06-D3(BJ)": -0.82, "ωB97M-V": -0.83}, {"member": "SiMe₃(NMe₂) [(dimethylamino)trimethylsilane]", "r²SCAN+rVV10": -0.76, "rev-vdW-DF2": -0.68, "optB88-vdW": -1.03, "HSE06-D3(BJ)": -0.84, "ωB97M-V": -0.88}, {"member": "SiPh(OMe)₃ [trimethoxy(phenyl)silane]", "r²SCAN+rVV10": -0.95, "rev-vdW-DF2": -0.87, "optB88-vdW": -1.27, "HSE06-D3(BJ)": -1.05, "ωB97M-V": -1.1}, {"member": "nPrCOOH [butanoic acid]", "r²SCAN+rVV10": -0.81, "rev-vdW-DF2": -0.71, "optB88-vdW": -1.06, "HSE06-D3(BJ)": -0.79, "ωB97M-V": -0.91}, {"member": "phenol", "r²SCAN+rVV10": -0.91, "rev-vdW-DF2": -0.77, "optB88-vdW": -1.13, "HSE06-D3(BJ)": -0.94, "ωB97M-V": -1.08}, {"member": "tBuCOOH [pivalic acid]", "r²SCAN+rVV10": -0.95, "rev-vdW-DF2": -0.9, "optB88-vdW": -1.29, "HSE06-D3(BJ)": -1.02, "ωB97M-V": -1.08}]}, {"quantity": "the energy of the fastest reaction's top on the layer with one molecule missing, from the reactants, in eV", "methods_and_checks": ["Plane-wave PAW DFT on slabs in the DFT code. Learned potentials proposed the structures, r²SCAN+rVV10 converged them, and any other method is a single point on those. Energies have no zero-point terms. Each member has the fastest of its searched reactions, by transition-state theory at 250 °C and 10 Pa, so the sort can change along the series. A product can fall back until its by-product leaves, or until a further step uses it up, which is assumed to take a second. An H atom that splits off an arriving molecule on a metal is assumed not to return. The layer is one packing in a small periodic cell, on an ideal slab, and a missing molecule repeats in every cell. A real layer has a range of gaps, and boundaries and dirt, and can spread aside to make room. A co-reactant can also change it, as by hydrolysing a silane's remaining ligands. So these numbers don't say whether a real film grows. No barrier in a layer has been checked against a measurement. Forty cases on layers were searched again, from another seed and with twice the effort. In r²SCAN+rVV10, 76 bound states moved by 0.06 eV on average (5% of the binding), and three were lower by 0.2 to 0.9 eV. 126 reactions' tops moved by 0.15 eV (13% of their mean distance from the gas's level): 12 were lower by 0.2 to 1.3 eV, and 14 higher by 0.2 to 1.0. So the fastest rate at 250 °C moved over a hundredfold on 17 of 75 faces. Both searches share their potentials and their rules for sites, and can miss the same path. These are calculated steps on ideal slabs, and no forecast of whether or where a film grows, even where the methods agree. A rule that we built on such steps called 22 of 50 published cases of selective deposition rightly (44%), where always saying “no selectivity” gets 25."], "members": [{"member": "APTES [(3-aminopropyl)triethoxysilane]", "note": "O–H* + Ru(EtCp)₂ → O–Ru(EtCp)* + EtCpH.", "r²SCAN+rVV10": 1.22, "rev-vdW-DF2": 1.27, "optB88-vdW": 0.81, "HSE06-D3(BJ)": 1.34, "ωB97M-V": 1.46}, {"member": "AcOH [acetic acid]", "note": "O–H* + Ru(EtCp)₂ → O–Ru(EtCp)* + EtCpH.", "r²SCAN+rVV10": 1.22, "rev-vdW-DF2": 1.18, "optB88-vdW": 0.74, "HSE06-D3(BJ)": 1.35, "ωB97M-V": 1.41}, {"member": "CF₃COOH [trifluoroacetic acid]", "note": "O–H* + Ru(EtCp)₂ → O–Ru(EtCp)* + EtCpH.", "r²SCAN+rVV10": 1.68, "rev-vdW-DF2": 1.86, "optB88-vdW": 1.33, "HSE06-D3(BJ)": 2.11, "ωB97M-V": 1.93}, {"member": "Hthd [2,2,6,6-tetramethyl-3,5-heptanedione (enol)]", "note": "O–H* + Ru(EtCp)₂ → O–Ru(EtCp)* + EtCpH.", "r²SCAN+rVV10": 0.65, "rev-vdW-DF2": 0.73, "optB88-vdW": 0.18, "HSE06-D3(BJ)": 0.78, "ωB97M-V": 0.83}, {"member": "MeSO₃H [methanesulfonic acid]", "note": "O–H* + Ru(EtCp)₂ → O–Ru(EtCp)* + EtCpH. Its top is a constrained structure, and no saddle.", "r²SCAN+rVV10": 2.06, "rev-vdW-DF2": 2.1, "optB88-vdW": 1.65, "HSE06-D3(BJ)": 2.19, "ωB97M-V": 2.21}, {"member": "PhPO₃H₂ [phenylphosphonic acid]", "note": "O–H* + Ru(EtCp)₂ → O–Ru(EtCp)* + EtCpH. Its top is a constrained structure, and no saddle.", "r²SCAN+rVV10": 1.59, "rev-vdW-DF2": 1.79, "optB88-vdW": 1.13, "HSE06-D3(BJ)": 1.72, "ωB97M-V": 1.53}, {"member": "Si(nBu)(OH)₃ [butyltrihydroxysilane]", "note": "O–H* + Ru(EtCp)₂ → O–Ru(EtCp)* + EtCpH.", "r²SCAN+rVV10": 1.09, "rev-vdW-DF2": 1.15, "optB88-vdW": 0.64, "HSE06-D3(BJ)": 1.27, "ωB97M-V": 1.25}, {"member": "Si(nPr)(OMe)₃ [trimethoxy(propyl)silane]", "note": "O–H* + Ru(EtCp)₂ → O–Ru(EtCp)* + EtCpH.", "r²SCAN+rVV10": 1.54, "rev-vdW-DF2": 1.62, "optB88-vdW": 1.09, "HSE06-D3(BJ)": 1.77, "ωB97M-V": 1.68}, {"member": "SiMe(NMe₂)₃ [tris(dimethylamino)(methyl)silane]", "note": "O–H* + Ru(EtCp)₂ → O–Ru(EtCp)* + EtCpH.", "r²SCAN+rVV10": 0.94, "rev-vdW-DF2": 1.04, "optB88-vdW": 0.55, "HSE06-D3(BJ)": 1.06, "ωB97M-V": 1.1}, {"member": "SiMe₂(C₂H₄CF₃)(NMe₂) [(dimethylamino)dimethyl(3,3,3-trifluoropropyl)silane]", "note": "O–H* + Ru(EtCp)₂ → O–Ru(EtCp)* + EtCpH. Its top is a constrained structure, and no saddle.", "r²SCAN+rVV10": 1.4, "rev-vdW-DF2": 1.49, "optB88-vdW": 0.95, "HSE06-D3(BJ)": 1.61, "ωB97M-V": 1.59}, {"member": "SiMe₂(NMe₂)₂ [bis(dimethylamino)dimethylsilane]", "note": "O–H* + Ru(EtCp)₂ → O–Ru(EtCp)* + EtCpH.", "r²SCAN+rVV10": 1.21, "rev-vdW-DF2": 1.27, "optB88-vdW": 0.76, "HSE06-D3(BJ)": 1.37, "ωB97M-V": 1.28}, {"member": "SiMe₂(nBu)(NMe₂) [butyl(dimethylamino)dimethylsilane]", "note": "O–H* + Ru(EtCp)₂ → O–Ru(EtCp)* + EtCpH.", "r²SCAN+rVV10": 0.95, "rev-vdW-DF2": 0.98, "optB88-vdW": 0.5, "HSE06-D3(BJ)": 1.13, "ωB97M-V": 1.1}, {"member": "SiMe₂(tBu)(NMe₂) [(tert-butyl)(dimethylamino)dimethylsilane]", "note": "O–H* + Ru(EtCp)₂ → O–Ru(EtCp)* + EtCpH.", "r²SCAN+rVV10": 1.5, "rev-vdW-DF2": 1.55, "optB88-vdW": 1.08, "HSE06-D3(BJ)": 1.74, "ωB97M-V": 1.56}, {"member": "SiMe₂Cl₂ [dichlorodimethylsilane]", "note": "O–H* + Ru(EtCp)₂ → O–Ru(EtCp)* + EtCpH.", "r²SCAN+rVV10": 1.63, "rev-vdW-DF2": 1.66, "optB88-vdW": 1.23, "HSE06-D3(BJ)": 1.81, "ωB97M-V": 1.76}, {"member": "SiMe₃(NEt₂) [(diethylamino)trimethylsilane]", "note": "O–H* + Ru(EtCp)₂ → O–Ru(EtCp)* + EtCpH.", "r²SCAN+rVV10": 1.52, "rev-vdW-DF2": 1.63, "optB88-vdW": 1.18, "HSE06-D3(BJ)": 1.75, "ωB97M-V": 1.73}, {"member": "SiMe₃(NHSiMe₃) [hexamethyldisilazane]", "note": "O–H* + Ru(EtCp)₂ → O–Ru(EtCp)* + EtCpH.", "r²SCAN+rVV10": 1.54, "rev-vdW-DF2": 1.64, "optB88-vdW": 1.2, "HSE06-D3(BJ)": 1.75, "ωB97M-V": 1.75}, {"member": "SiMe₃(NMe₂) [(dimethylamino)trimethylsilane]", "note": "O–H* + Ru(EtCp)₂ → O–Ru(EtCp)* + EtCpH.", "r²SCAN+rVV10": 1.69, "rev-vdW-DF2": 1.85, "optB88-vdW": 1.37, "HSE06-D3(BJ)": 2.0, "ωB97M-V": 1.85}, {"member": "SiPh(OMe)₃ [trimethoxy(phenyl)silane]", "note": "O–H* + Ru(EtCp)₂ → O–Ru(EtCp)* + EtCpH.", "r²SCAN+rVV10": 0.98, "rev-vdW-DF2": 0.98, "optB88-vdW": 0.49, "HSE06-D3(BJ)": 1.1, "ωB97M-V": 1.11}, {"member": "nPrCOOH [butanoic acid]", "note": "O–H* + Ru(EtCp)₂ → O–Ru(EtCp)* + EtCpH.", "r²SCAN+rVV10": 1.19, "rev-vdW-DF2": 1.21, "optB88-vdW": 0.71, "HSE06-D3(BJ)": 1.38, "ωB97M-V": 1.34}, {"member": "phenol", "note": "[C₆H₅O]* + Ru(EtCp)₂ → EtCp* + [C₆H₅O]Ru(EtCp), where the inhibitor's group is in square brackets. Its top is a constrained structure, and no saddle.", "r²SCAN+rVV10": 3.69, "rev-vdW-DF2": 3.8, "optB88-vdW": 3.36, "HSE06-D3(BJ)": 4.03, "ωB97M-V": 3.62}, {"member": "tBuCOOH [pivalic acid]", "note": "O–H* + Ru(EtCp)₂ → O–Ru(EtCp)* + EtCpH.", "r²SCAN+rVV10": 1.1, "rev-vdW-DF2": 1.2, "optB88-vdW": 0.69, "HSE06-D3(BJ)": 1.27, "ωB97M-V": 1.25}]}]}